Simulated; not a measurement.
{"series": "Selective deposition: each precursor on a layer of BuPO₃H₂ [butylphosphonic acid] on amorphous Ta₂O₅ with 4.7 OH per nm²", "what_changes": "the precursor", "about": "These values are gathered from the members' own records, and the series may have further members that aren't given here. A pair of members is compared in the methods that have both. The methods disagree on it if two put it in opposite orders, each by more than any stated margin, and it's otherwise too close to tell if one is within that margin. Signs are counted likewise. A percentage is null where the mean size is within the margin. Agreement between methods doesn't show that they're right.", "quantities": [{"quantity": "the whole precursor's adsorption energy on the full layer, in eV", "methods_and_checks": ["Plane-wave PAW DFT on slabs in the DFT code. Learned potentials proposed the structures, r²SCAN+rVV10 converged them, and any other method is a single point on those. Energies have no zero-point terms. Each member has the fastest of its searched reactions, by transition-state theory at 250 °C and 10 Pa, so the sort can change along the series. A product can fall back until its by-product leaves, or until a further step uses it up, which is assumed to take a second. An H atom that splits off an arriving molecule on a metal is assumed not to return. The layer is one packing in a small periodic cell, on an ideal slab, and a missing molecule repeats in every cell. A real layer has a range of gaps, and boundaries and dirt, and can spread aside to make room. A co-reactant can also change it, as by hydrolysing a silane's remaining ligands. So these numbers don't say whether a real film grows. No barrier in a layer has been checked against a measurement. Forty cases on layers were searched again, from another seed and with twice the effort. In r²SCAN+rVV10, 76 bound states moved by 0.06 eV on average (5% of the binding), and three were lower by 0.2 to 0.9 eV. 126 reactions' tops moved by 0.15 eV (13% of their mean distance from the gas's level): 12 were lower by 0.2 to 1.3 eV, and 14 higher by 0.2 to 1.0. So the fastest rate at 250 °C moved over a hundredfold on 17 of 75 faces. Both searches share their potentials and their rules for sites, and can miss the same path. These are calculated steps on ideal slabs, and no forecast of whether or where a film grows, even where the methods agree. A rule that we built on such steps called 22 of 50 published cases of selective deposition rightly (44%), where always saying “no selectivity” gets 25."], "members": [{"member": "Hf(NMe₂)₄ [tetrakis(dimethylamido)hafnium]", "r²SCAN+rVV10": -0.72, "rev-vdW-DF2": -0.63, "optB88-vdW": -0.98, "HSE06-D3(BJ)": -0.72, "ωB97M-V": -0.83}, {"member": "HfCl₄ [hafnium tetrachloride]", "r²SCAN+rVV10": -0.5, "rev-vdW-DF2": -0.43, "optB88-vdW": -0.66, "HSE06-D3(BJ)": -0.58, "ωB97M-V": -0.57}, {"member": "MoCl₅ [molybdenum pentachloride]", "r²SCAN+rVV10": -0.62, "rev-vdW-DF2": -0.54, "optB88-vdW": -0.81, "HSE06-D3(BJ)": -0.71}, {"member": "Ru(tmm)(CO)₃ [tricarbonyl(trimethylenemethane)ruthenium]", "r²SCAN+rVV10": -0.55, "rev-vdW-DF2": -0.44, "optB88-vdW": -0.72, "HSE06-D3(BJ)": -0.51, "ωB97M-V": -0.63}]}, {"quantity": "the energy of the fastest reaction's top on the full layer, from the reactants, in eV"}, {"quantity": "the whole precursor's adsorption energy on the layer with one molecule missing, in eV", "methods_and_checks": ["Plane-wave PAW DFT on slabs in the DFT code. Learned potentials proposed the structures, r²SCAN+rVV10 converged them, and any other method is a single point on those. Energies have no zero-point terms. Each member has the fastest of its searched reactions, by transition-state theory at 250 °C and 10 Pa, so the sort can change along the series. A product can fall back until its by-product leaves, or until a further step uses it up, which is assumed to take a second. An H atom that splits off an arriving molecule on a metal is assumed not to return. The layer is one packing in a small periodic cell, on an ideal slab, and a missing molecule repeats in every cell. A real layer has a range of gaps, and boundaries and dirt, and can spread aside to make room. A co-reactant can also change it, as by hydrolysing a silane's remaining ligands. So these numbers don't say whether a real film grows. No barrier in a layer has been checked against a measurement. Forty cases on layers were searched again, from another seed and with twice the effort. In r²SCAN+rVV10, 76 bound states moved by 0.06 eV on average (5% of the binding), and three were lower by 0.2 to 0.9 eV. 126 reactions' tops moved by 0.15 eV (13% of their mean distance from the gas's level): 12 were lower by 0.2 to 1.3 eV, and 14 higher by 0.2 to 1.0. So the fastest rate at 250 °C moved over a hundredfold on 17 of 75 faces. Both searches share their potentials and their rules for sites, and can miss the same path. These are calculated steps on ideal slabs, and no forecast of whether or where a film grows, even where the methods agree. A rule that we built on such steps called 22 of 50 published cases of selective deposition rightly (44%), where always saying “no selectivity” gets 25."], "members": [{"member": "Hf(NMe₂)₄ [tetrakis(dimethylamido)hafnium]", "r²SCAN+rVV10": -0.9, "rev-vdW-DF2": -0.72, "optB88-vdW": -1.2, "HSE06-D3(BJ)": -0.88}, {"member": "HfCl₄ [hafnium tetrachloride]", "r²SCAN+rVV10": -1.67, "rev-vdW-DF2": -1.36, "optB88-vdW": -1.65, "HSE06-D3(BJ)": -1.74, "ωB97M-V": -1.9}, {"member": "MoCl₅ [molybdenum pentachloride]", "r²SCAN+rVV10": -1.28, "rev-vdW-DF2": -0.94, "optB88-vdW": -1.29, "HSE06-D3(BJ)": -1.31}, {"member": "Ru(tmm)(CO)₃ [tricarbonyl(trimethylenemethane)ruthenium]", "r²SCAN+rVV10": -0.67, "rev-vdW-DF2": -0.57, "optB88-vdW": -0.89, "HSE06-D3(BJ)": -0.65, "ωB97M-V": -0.74}]}, {"quantity": "the energy of the fastest reaction's top on the layer with one molecule missing, from the reactants, in eV"}]}